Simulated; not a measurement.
{"formula": "Ca4GeSi", "space_group": "R-3m", "property": "band gap", "method": {"name": "HSE06, without phonons or spin–orbit coupling, but for the values that name the coupling", "program": "dft", "known_error": "In our tests on 150 semiconductors to which it gave 1 to 4 eV, HSE06 missed the measured gap by 0.3 eV on average, and was up to about 1 eV too narrow in ionic ones."}, "notes": ["Coordinates of k are in the reciprocal axes of the conventional cell."], "values": {"band_gap_eV": 1.02, "gap_type": "direct", "valence_top_at": "zone-boundary point k = (0, 0.5, 1)", "conduction_bottom_at": "zone-boundary point k = (0, 0.5, 1)", "least_direct_gap_eV": 1.02, "band_gap_with_spin_orbit_eV": 0.99}, "structure": {"cell": {"a": 5.068, "c": 24.827}, "sites": [["Ca", "6c", 0, 0, 0.1251], ["Ca", "6c", 0, 0, 0.3751], ["Ge", "3a", 0, 0, 0], ["Si", "3b", 0, 0, 0.5]], "relaxed_in": "r²SCAN", "starting_structure": "a guess, made by putting other elements into another crystal's structure, and relaxing or resizing it with learned potentials"}, "ground_state": {"method": "r²SCAN", "program": "dft", "energy_above_hull_meV_per_atom": 0, "band_gap_eV": 0.8, "magnetic_order": "none"}, "notes_on_the_results": {"notes": ["The gap with spin–orbit coupling is HSE06's, less the 0.03 eV that the coupling takes from the gap in r²SCAN on this structure."]}, "run_times": {"this_property": ["HSE06 single point with band energies, 2 runs (6 atoms, 108 k-points): 17 s (bands at 1 k-point) and 21 s (bands at 4 k-points) on 16 vCPUs (AMD EPYC).", "r²SCAN+SOC single point with band energies (6 atoms, 108 k-points, with a search for the band edges over many further k-points): 8 s on 16 vCPUs (AMD EPYC).", "Together these used 12 vCPU-minutes.", "Of these, the runs added for a study of the band edges with spin–orbit coupling (methods run: r²SCAN+SOC) used 2.1 vCPU-minutes.", "A calculation may also rest on runs that weren't added for it."]}}